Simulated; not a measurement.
{"series": "On ScF₃(100) at its fivefold site, one Sc atom takes 2 of a neutral base", "what_changes": "the ligand", "about": "These values are gathered from the members' own records, and the series may have further members that aren't given here. A pair of members is compared in the methods that have both. The methods disagree on it if two put it in opposite orders, each by more than any stated margin, and it's otherwise too close to tell if one is within that margin. Signs are counted likewise. A percentage is null where the mean size is within the margin. Agreement between methods doesn't show that they're right.", "quantities": [{"quantity": "the energy to take up the last ligand, in eV", "methods_and_checks": ["A model of a step in thermal atomic layer etching. Materials and reagents are varied systematically, so this pair needn't be a known or workable etch. Each value is the energy of its equation's right side less the left, so a large positive one is a very unfavourable step. What isn't in square brackets is a gas. Each gas is the one written molecule, though some would condense or form dimers, as those of Al and Ga do strongly. Plane-wave PAW DFT, with no zero-point terms. Learned potentials proposed the structures, r²SCAN+rVV10 converged them, and any other method is a single point on those. RPBE has no dispersion term, so can put a state that dispersion binds, as it does a large adsorbed molecule, far too high. This sort of step hasn't been checked against measurements on surfaces. With two or more ligands on the atom, one search alone can miss a far lower form. "], "members": [{"member": "CH₃CN", "note": "[Sc with 1 CH₃CN] + CH₃CN → [Sc with 2 CH₃CN]. By a learned potential, the surface with 2 CH₃CN on its Sc atom is metastable by about 1.1 eV. Its own record lists a doubt.", "r²SCAN+rVV10": -0.49, "HSE06-D3(BJ)": -0.38, "rev-vdW-DF2": -0.31, "RPBE": 0.41, "ωB97M-V": -0.47}, {"member": "CO", "note": "[Sc with 1 CO] + CO → [Sc with 2 CO]. With 2 CO, 1 CO lies under the surface, and no way there was calculated. So that state's energy isn't that of binding on top. In r²SCAN+rVV10 the last CO's uptake costs energy. Only forms that hold it on this Sc atom were counted, so that state may be a forced one, whose energy includes the cost of opening the site, or a lower form was missed. By a learned potential, the surface with 2 CO on its Sc atom is metastable by about 1.2 eV. Its own record lists a doubt.", "r²SCAN+rVV10": 0.38, "HSE06-D3(BJ)": 0.63, "rev-vdW-DF2": 0.59, "RPBE": 1.45, "ωB97M-V": 0.49}, {"member": "NH₃", "note": "[Sc with 1 NH₃] + NH₃ → [Sc with 2 NH₃]. By a learned potential, the surface with 2 NH₃ on its Sc atom is metastable by about 1.0 eV. Its own record lists a doubt.", "r²SCAN+rVV10": -0.63, "HSE06-D3(BJ)": -0.48, "rev-vdW-DF2": -0.42, "RPBE": 0.2, "ωB97M-V": -0.56}, {"member": "NMe₃", "note": "[Sc with 1 NMe₃] + NMe₃ → [Sc with 2 NMe₃]. With 2 NMe₃, the Sc atom has moved 4.0 Å from its site, and is already partly removed. In r²SCAN+rVV10 the last NMe₃'s uptake costs energy. Only forms that hold it on this Sc atom were counted, so that state may be a forced one, whose energy includes the cost of opening the site, or a lower form was missed. The bonds that tie the atom to the surface fall from 5 to 3. NMe₃ is trimethylamine. By a learned potential, the surface with 2 NMe₃ on its Sc atom is metastable by about 2.1 eV. Its own record lists a doubt.", "r²SCAN+rVV10": 0.34, "HSE06-D3(BJ)": 0.96, "rev-vdW-DF2": 0.71, "RPBE": 2.22, "ωB97M-V": 0.49}, {"member": "N₂H₄", "note": "[Sc with 1 N₂H₄] + N₂H₄ → [Sc with 2 N₂H₄]. With 2 N₂H₄, 1 of the surface's own F has gone to a new site, and that state's energy includes this, on which the methods can differ much. By a learned potential, the surface with 2 N₂H₄ on its Sc atom is metastable by about 0.7 eV. Its own record lists a doubt.", "r²SCAN+rVV10": -1.34, "HSE06-D3(BJ)": -1.08, "rev-vdW-DF2": -1.06, "RPBE": -0.04, "ωB97M-V": -1.29}, {"member": "PEt₃", "note": "[Sc with 1 PEt₃] + PEt₃ → [Sc with 2 PEt₃]. With 2 PEt₃, the Sc atom has moved 2.9 Å from its site. In r²SCAN+rVV10 the last PEt₃'s uptake costs energy. Only forms that hold it on this Sc atom were counted, so that state may be a forced one, whose energy includes the cost of opening the site, or a lower form was missed. PEt₃ is triethylphosphine. By a learned potential, the surface with 2 PEt₃ on its Sc atom is metastable by about 2.3 eV. Its own record lists a doubt.", "r²SCAN+rVV10": 0.29, "HSE06-D3(BJ)": 0.8, "rev-vdW-DF2": 0.73, "RPBE": 2.79, "ωB97M-V": 0.43}, {"member": "PMe₃", "note": "[Sc with 1 PMe₃] + PMe₃ → [Sc with 2 PMe₃]. With 2 PMe₃, the Sc atom has moved 2.8 Å from its site. In r²SCAN+rVV10 the last PMe₃'s uptake costs energy. Only forms that hold it on this Sc atom were counted, so that state may be a forced one, whose energy includes the cost of opening the site, or a lower form was missed. PMe₃ is trimethylphosphine. By a learned potential, the surface with 2 PMe₃ on its Sc atom is metastable by about 2.4 eV. Its own record lists a doubt.", "r²SCAN+rVV10": 0.34, "HSE06-D3(BJ)": 0.88, "rev-vdW-DF2": 0.77, "RPBE": 2.41, "ωB97M-V": 0.55}, {"member": "THF", "note": "[Sc with 1 THF] + THF → [Sc with 2 THF]. With 2 THF, 1 of the surface's own F has gone to a new site, and that state's energy includes this, on which the methods can differ much. THF is tetrahydrofuran. By a learned potential, the surface with 2 THF on its Sc atom is metastable by about 1.8 eV. Its own record lists a doubt.", "r²SCAN+rVV10": -0.13, "HSE06-D3(BJ)": 0.23, "rev-vdW-DF2": 0.17, "RPBE": 1.68, "ωB97M-V": -0.09}, {"member": "py", "note": "[Sc with 1 py] + pyridine → [Sc with 2 py]. py is pyridine. By a learned potential, the surface with 2 py on its Sc atom is metastable by about 1.2 eV. Its own record lists a doubt.", "r²SCAN+rVV10": -0.45, "HSE06-D3(BJ)": -0.21, "rev-vdW-DF2": -0.23, "RPBE": 0.98, "ωB97M-V": -0.48}], "agreement": {"margin": 0.03, "all methods but RPBE": {"on_each_member's_sign": {"agree": 8, "disagree": 1}, "on_each_pair's_order": {"agree": 30, "disagree": 4, "too_close_to_tell": 2}}, "all methods": {"on_each_member's_sign": {"agree": 5, "disagree": 4}, "on_each_pair's_order": {"agree": 28, "disagree": 7, "too_close_to_tell": 1}}, "HSE06-D3(BJ) against r²SCAN+rVV10": {"on_each_member's_sign": {"agree": 8, "disagree": 1}, "on_each_pair's_order": {"agree": 32, "disagree": 3, "too_close_to_tell": 1}, "mean_difference": 0.338, "mean_absolute_difference_as_percent_of_the_mean_size": 69.2, "mean_absolute_difference_in_changes_between_members_as_percent_of_their_mean_size": 31.7}, "rev-vdW-DF2 against r²SCAN+rVV10": {"on_each_member's_sign": {"agree": 8, "disagree": 1}, "on_each_pair's_order": {"agree": 31, "disagree": 3, "too_close_to_tell": 2}, "mean_difference": 0.293, "mean_absolute_difference_as_percent_of_the_mean_size": 60.1, "mean_absolute_difference_in_changes_between_members_as_percent_of_their_mean_size": 17.2}, "ωB97M-V against r²SCAN+rVV10": {"on_each_member's_sign": {"agree": 9, "disagree": 0}, "on_each_pair's_order": {"agree": 32, "disagree": 1, "too_close_to_tell": 3}, "mean_difference": 0.0844, "mean_absolute_difference_as_percent_of_the_mean_size": 18.7, "mean_absolute_difference_in_changes_between_members_as_percent_of_their_mean_size": 13.2}, "RPBE against r²SCAN+rVV10": {"on_each_member's_sign": {"agree": 5, "disagree": 4}, "on_each_pair's_order": {"agree": 29, "disagree": 6, "too_close_to_tell": 1}, "mean_difference": 1.53, "mean_absolute_difference_as_percent_of_the_mean_size": 314.1, "mean_absolute_difference_in_changes_between_members_as_percent_of_their_mean_size": 101.1}}}, {"quantity": "the energy for the atom to leave with its ligands, in eV", "methods_and_checks": ["A model of a step in thermal atomic layer etching. Materials and reagents are varied systematically, so this pair needn't be a known or workable etch. Each value is the energy of its equation's right side less the left, so a large positive one is a very unfavourable step. What isn't in square brackets is a gas. Each gas is the one written molecule, though some would condense or form dimers, as those of Al and Ga do strongly. Plane-wave PAW DFT, with no zero-point terms. Learned potentials proposed the structures, r²SCAN+rVV10 converged them, and any other method is a single point on those. RPBE has no dispersion term, so can put a state that dispersion binds, as it does a large adsorbed molecule, far too high. This sort of step hasn't been checked against measurements on surfaces. With two or more ligands on the atom, one search alone can miss a far lower form. "], "members": [{"member": "CH₃CN", "note": "[Sc with 2 CH₃CN] → [vacancy] + ScF₃(CH₃CN)₂. By a learned potential, the surface with 2 CH₃CN on its Sc atom is metastable by about 1.1 eV. In r²SCAN+rVV10 the vacancy can heal by 0.5 eV. Its own record lists a doubt.", "r²SCAN+rVV10": 5.11, "HSE06-D3(BJ)": 5.53, "rev-vdW-DF2": 4.66, "RPBE": 3.63, "ωB97M-V": 5.2}, {"member": "CO", "note": "[Sc with 2 CO] → [vacancy] + ScF₃(CO)₂. With 2 CO, 1 CO lies under the surface, and no way there was calculated. So that state's energy isn't that of binding on top. In r²SCAN+rVV10 the last CO's uptake costs energy. Only forms that hold it on this Sc atom were counted, so that state may be a forced one, whose energy includes the cost of opening the site, or a lower form was missed. By a learned potential, the surface with 2 CO on its Sc atom is metastable by about 1.2 eV. In r²SCAN+rVV10 the vacancy can heal by 0.5 eV. Its own record lists a doubt.", "r²SCAN+rVV10": 4.22, "HSE06-D3(BJ)": 4.49, "rev-vdW-DF2": 3.76, "RPBE": 2.69, "ωB97M-V": 4.25}, {"member": "NH₃", "note": "[Sc with 2 NH₃] → [vacancy] + ScF₃(NH₃)₂. By a learned potential, the surface with 2 NH₃ on its Sc atom is metastable by about 1.0 eV. In r²SCAN+rVV10 the vacancy can heal by 0.5 eV. Its own record lists a doubt.", "r²SCAN+rVV10": 4.89, "HSE06-D3(BJ)": 5.28, "rev-vdW-DF2": 4.48, "RPBE": 3.61, "ωB97M-V": 4.93}, {"member": "NMe₃", "note": "[Sc with 2 NMe₃] → [vacancy] + ScF₃(NMe₃)₂. With 2 NMe₃, the Sc atom has moved 4.0 Å from its site, and is already partly removed. In r²SCAN+rVV10 the last NMe₃'s uptake costs energy. Only forms that hold it on this Sc atom were counted, so that state may be a forced one, whose energy includes the cost of opening the site, or a lower form was missed. The bonds that tie the atom to the surface fall from 5 to 3. By a learned potential, the surface with 2 NMe₃ on its Sc atom is metastable by about 2.1 eV. In r²SCAN+rVV10 the vacancy can heal by 0.5 eV. Its own record lists a doubt.", "r²SCAN+rVV10": 3.51, "HSE06-D3(BJ)": 3.48, "rev-vdW-DF2": 2.9, "RPBE": 1.05, "ωB97M-V": 3.48}, {"member": "N₂H₄", "note": "[Sc with 2 N₂H₄] → [vacancy] + ScF₃(N₂H₄)₂. With 2 N₂H₄, 1 of the surface's own F has gone to a new site, and that state's energy includes this, on which the methods can differ much. By a learned potential, the surface with 2 N₂H₄ on its Sc atom is metastable by about 0.7 eV. In r²SCAN+rVV10 the vacancy can heal by 0.5 eV. Its own record lists a doubt.", "r²SCAN+rVV10": 5.71, "HSE06-D3(BJ)": 5.94, "rev-vdW-DF2": 5.21, "RPBE": 3.76, "ωB97M-V": 5.75}, {"member": "PEt₃", "note": "[Sc with 2 PEt₃] → [vacancy] + ScF₃(PEt₃)₂. With 2 PEt₃, the Sc atom has moved 2.9 Å from its site. In r²SCAN+rVV10 the last PEt₃'s uptake costs energy. Only forms that hold it on this Sc atom were counted, so that state may be a forced one, whose energy includes the cost of opening the site, or a lower form was missed. By a learned potential, the surface with 2 PEt₃ on its Sc atom is metastable by about 2.3 eV. In r²SCAN+rVV10 the vacancy can heal by 0.5 eV. Its own record lists a doubt.", "r²SCAN+rVV10": 4.21, "HSE06-D3(BJ)": 4.23, "rev-vdW-DF2": 3.44, "RPBE": 0.65, "ωB97M-V": 4.18}, {"member": "PMe₃", "note": "[Sc with 2 PMe₃] → [vacancy] + ScF₃(PMe₃)₂. With 2 PMe₃, the Sc atom has moved 2.8 Å from its site. In r²SCAN+rVV10 the last PMe₃'s uptake costs energy. Only forms that hold it on this Sc atom were counted, so that state may be a forced one, whose energy includes the cost of opening the site, or a lower form was missed. By a learned potential, the surface with 2 PMe₃ on its Sc atom is metastable by about 2.4 eV. In r²SCAN+rVV10 the vacancy can heal by 0.5 eV. Its own record lists a doubt.", "r²SCAN+rVV10": 4.17, "HSE06-D3(BJ)": 4.19, "rev-vdW-DF2": 3.48, "RPBE": 1.34, "ωB97M-V": 4.1}, {"member": "THF", "note": "[Sc with 2 THF] → [vacancy] + ScF₃(THF)₂. With 2 THF, 1 of the surface's own F has gone to a new site, and that state's energy includes this, on which the methods can differ much. By a learned potential, the surface with 2 THF on its Sc atom is metastable by about 1.8 eV. In r²SCAN+rVV10 the vacancy can heal by 0.5 eV. Its own record lists a doubt.", "r²SCAN+rVV10": 4.46, "HSE06-D3(BJ)": 4.72, "rev-vdW-DF2": 3.95, "RPBE": 2.23, "ωB97M-V": 4.52}, {"member": "py", "note": "[Sc with 2 py] → [vacancy] + ScF₃(py)₂. By a learned potential, the surface with 2 py on its Sc atom is metastable by about 1.2 eV. In r²SCAN+rVV10 the vacancy can heal by 0.5 eV. Its own record lists a doubt.", "r²SCAN+rVV10": 4.62, "HSE06-D3(BJ)": 4.93, "rev-vdW-DF2": 4.16, "RPBE": 2.66, "ωB97M-V": 4.73}], "agreement": {"margin": 0.03, "all methods but RPBE": {"on_each_member's_sign": {"agree": 9, "disagree": 0}, "on_each_pair's_order": {"agree": 34, "disagree": 1, "too_close_to_tell": 1}}, "all methods": {"on_each_member's_sign": {"agree": 9, "disagree": 0}, "on_each_pair's_order": {"agree": 30, "disagree": 3, "too_close_to_tell": 3}}, "HSE06-D3(BJ) against r²SCAN+rVV10": {"on_each_member's_sign": {"agree": 9, "disagree": 0}, "on_each_pair's_order": {"agree": 35, "disagree": 0, "too_close_to_tell": 1}, "mean_difference": 0.21, "mean_absolute_difference_as_percent_of_the_mean_size": 4.8, "mean_absolute_difference_in_changes_between_members_as_percent_of_their_mean_size": 26.4}, "rev-vdW-DF2 against r²SCAN+rVV10": {"on_each_member's_sign": {"agree": 9, "disagree": 0}, "on_each_pair's_order": {"agree": 34, "disagree": 1, "too_close_to_tell": 1}, "mean_difference": -0.54, "mean_absolute_difference_as_percent_of_the_mean_size": 11.9, "mean_absolute_difference_in_changes_between_members_as_percent_of_their_mean_size": 18.8}, "ωB97M-V against r²SCAN+rVV10": {"on_each_member's_sign": {"agree": 9, "disagree": 0}, "on_each_pair's_order": {"agree": 35, "disagree": 0, "too_close_to_tell": 1}, "mean_difference": 0.0267, "mean_absolute_difference_as_percent_of_the_mean_size": 1.2, "mean_absolute_difference_in_changes_between_members_as_percent_of_their_mean_size": 9.5}, "RPBE against r²SCAN+rVV10": {"on_each_member's_sign": {"agree": 9, "disagree": 0}, "on_each_pair's_order": {"agree": 30, "disagree": 3, "too_close_to_tell": 3}, "mean_difference": -2.14, "mean_absolute_difference_as_percent_of_the_mean_size": 47.1, "mean_absolute_difference_in_changes_between_members_as_percent_of_their_mean_size": 114.4}}}, {"quantity": "the energy of the whole removal from this site, in eV", "methods_and_checks": ["A model of a step in thermal atomic layer etching. Materials and reagents are varied systematically, so this pair needn't be a known or workable etch. Each value is the energy of its equation's right side less the left, so a large positive one is a very unfavourable step. What isn't in square brackets is a gas. Each gas is the one written molecule, though some would condense or form dimers, as those of Al and Ga do strongly. Plane-wave PAW DFT, with no zero-point terms. Learned potentials proposed the structures, r²SCAN+rVV10 converged them, and any other method is a single point on those. RPBE has no dispersion term, so can put a state that dispersion binds, as it does a large adsorbed molecule, far too high. This sort of step hasn't been checked against measurements on surfaces. With two or more ligands on the atom, one search alone can miss a far lower form. "], "members": [{"member": "CH₃CN", "note": "[surface] + 2 CH₃CN → [vacancy] + ScF₃(CH₃CN)₂. In r²SCAN+rVV10 the vacancy can heal by 0.5 eV. Its own record lists a doubt.", "r²SCAN+rVV10": 3.07, "HSE06-D3(BJ)": 3.64, "rev-vdW-DF2": 2.96, "RPBE": 3.15, "ωB97M-V": 3.16}, {"member": "CO", "note": "[surface] + 2 CO → [vacancy] + ScF₃(CO)₂. In r²SCAN+rVV10 the vacancy can heal by 0.5 eV. Its own record lists a doubt.", "r²SCAN+rVV10": 3.91, "HSE06-D3(BJ)": 4.48, "rev-vdW-DF2": 3.75, "RPBE": 3.83, "ωB97M-V": 4.07}, {"member": "NH₃", "note": "[surface] + 2 NH₃ → [vacancy] + ScF₃(NH₃)₂. In r²SCAN+rVV10 the vacancy can heal by 0.5 eV. Its own record lists a doubt.", "r²SCAN+rVV10": 2.45, "HSE06-D3(BJ)": 3.02, "rev-vdW-DF2": 2.4, "RPBE": 2.61, "ωB97M-V": 2.54}, {"member": "NMe₃", "note": "[surface] + 2 NMe₃ → [vacancy] + ScF₃(NMe₃)₂. In r²SCAN+rVV10 the vacancy can heal by 0.5 eV. Its own record lists a doubt.", "r²SCAN+rVV10": 2.06, "HSE06-D3(BJ)": 2.74, "rev-vdW-DF2": 2.09, "RPBE": 2.72, "ωB97M-V": 2.15}, {"member": "N₂H₄", "note": "[surface] + 2 N₂H₄ → [vacancy] + ScF₃(N₂H₄)₂. In r²SCAN+rVV10 the vacancy can heal by 0.5 eV. Its own record lists a doubt.", "r²SCAN+rVV10": 2.3, "HSE06-D3(BJ)": 2.92, "rev-vdW-DF2": 2.27, "RPBE": 2.61, "ωB97M-V": 2.42}, {"member": "PEt₃", "note": "[surface] + 2 PEt₃ → [vacancy] + ScF₃(PEt₃)₂. In r²SCAN+rVV10 the vacancy can heal by 0.5 eV. Its own record lists a doubt.", "r²SCAN+rVV10": 2.63, "HSE06-D3(BJ)": 3.11, "rev-vdW-DF2": 2.61, "RPBE": 3.02, "ωB97M-V": 2.8}, {"member": "PMe₃", "note": "[surface] + 2 PMe₃ → [vacancy] + ScF₃(PMe₃)₂. In r²SCAN+rVV10 the vacancy can heal by 0.5 eV. Its own record lists a doubt.", "r²SCAN+rVV10": 2.81, "HSE06-D3(BJ)": 3.29, "rev-vdW-DF2": 2.76, "RPBE": 3.02, "ωB97M-V": 2.98}, {"member": "THF", "note": "[surface] + 2 THF → [vacancy] + ScF₃(THF)₂. In r²SCAN+rVV10 the vacancy can heal by 0.5 eV. Its own record lists a doubt.", "r²SCAN+rVV10": 2.49, "HSE06-D3(BJ)": 3.18, "rev-vdW-DF2": 2.5, "RPBE": 3.09, "ωB97M-V": 2.57}, {"member": "py", "note": "[surface] + 2 pyridine → [vacancy] + ScF₃(py)₂. In r²SCAN+rVV10 the vacancy can heal by 0.5 eV. Its own record lists a doubt.", "r²SCAN+rVV10": 2.32, "HSE06-D3(BJ)": 2.91, "rev-vdW-DF2": 2.28, "RPBE": 2.7, "ωB97M-V": 2.41}], "agreement": {"margin": 0.03, "all methods but RPBE": {"on_each_member's_sign": {"agree": 9, "disagree": 0}, "on_each_pair's_order": {"agree": 33, "disagree": 1, "too_close_to_tell": 2}}, "all methods": {"on_each_member's_sign": {"agree": 9, "disagree": 0}, "on_each_pair's_order": {"agree": 26, "disagree": 5, "too_close_to_tell": 5}}, "HSE06-D3(BJ) against r²SCAN+rVV10": {"on_each_member's_sign": {"agree": 9, "disagree": 0}, "on_each_pair's_order": {"agree": 34, "disagree": 1, "too_close_to_tell": 1}, "mean_difference": 0.583, "mean_absolute_difference_as_percent_of_the_mean_size": 21.8, "mean_absolute_difference_in_changes_between_members_as_percent_of_their_mean_size": 14.4}, "rev-vdW-DF2 against r²SCAN+rVV10": {"on_each_member's_sign": {"agree": 9, "disagree": 0}, "on_each_pair's_order": {"agree": 35, "disagree": 0, "too_close_to_tell": 1}, "mean_difference": -0.0467, "mean_absolute_difference_as_percent_of_the_mean_size": 2.1, "mean_absolute_difference_in_changes_between_members_as_percent_of_their_mean_size": 11.0}, "ωB97M-V against r²SCAN+rVV10": {"on_each_member's_sign": {"agree": 9, "disagree": 0}, "on_each_pair's_order": {"agree": 34, "disagree": 0, "too_close_to_tell": 2}, "mean_difference": 0.118, "mean_absolute_difference_as_percent_of_the_mean_size": 4.4, "mean_absolute_difference_in_changes_between_members_as_percent_of_their_mean_size": 7.1}, "RPBE against r²SCAN+rVV10": {"on_each_member's_sign": {"agree": 9, "disagree": 0}, "on_each_pair's_order": {"agree": 27, "disagree": 5, "too_close_to_tell": 4}, "mean_difference": 0.301, "mean_absolute_difference_as_percent_of_the_mean_size": 11.9, "mean_absolute_difference_in_changes_between_members_as_percent_of_their_mean_size": 47.4}}}, {"quantity": "the energy of the whole removal from the bulk crystal, in eV", "methods_and_checks": ["A model of a step in thermal atomic layer etching. Materials and reagents are varied systematically, so this pair needn't be a known or workable etch. Each value is the energy of its equation's right side less the left, so a large positive one is a very unfavourable step. What isn't in square brackets is a gas. Each gas is the one written molecule, though some would condense or form dimers, as those of Al and Ga do strongly. Plane-wave PAW DFT, with no zero-point terms. Learned potentials proposed the structures, r²SCAN+rVV10 converged them, and any other method is a single point on those. RPBE has no dispersion term, so can put a state that dispersion binds, as it does a large adsorbed molecule, far too high. This sort of step hasn't been checked against measurements on surfaces. With two or more ligands on the atom, one search alone can miss a far lower form. "], "members": [{"member": "CH₃CN", "note": "[Sc's share of the crystal] + 2 CH₃CN → ScF₃(CH₃CN)₂. Its own record lists a doubt.", "r²SCAN+rVV10": 1.79, "HSE06-D3(BJ)": 1.81, "rev-vdW-DF2": 1.45, "RPBE": 1.06, "ωB97M-V": 1.86}, {"member": "CO", "note": "[Sc's share of the crystal] + 2 CO → ScF₃(CO)₂. Its own record lists a doubt.", "r²SCAN+rVV10": 2.63, "HSE06-D3(BJ)": 2.65, "rev-vdW-DF2": 2.24, "RPBE": 1.74, "ωB97M-V": 2.77}, {"member": "NH₃", "note": "[Sc's share of the crystal] + 2 NH₃ → ScF₃(NH₃)₂. Its own record lists a doubt.", "r²SCAN+rVV10": 1.17, "HSE06-D3(BJ)": 1.19, "rev-vdW-DF2": 0.88, "RPBE": 0.52, "ωB97M-V": 1.23}, {"member": "NMe₃", "note": "[Sc's share of the crystal] + 2 NMe₃ → ScF₃(NMe₃)₂. Its own record lists a doubt.", "r²SCAN+rVV10": 0.78, "HSE06-D3(BJ)": 0.91, "rev-vdW-DF2": 0.58, "RPBE": 0.63, "ωB97M-V": 0.85}, {"member": "N₂H₄", "note": "[Sc's share of the crystal] + 2 N₂H₄ → ScF₃(N₂H₄)₂. Its own record lists a doubt.", "r²SCAN+rVV10": 1.02, "HSE06-D3(BJ)": 1.09, "rev-vdW-DF2": 0.76, "RPBE": 0.52, "ωB97M-V": 1.11}, {"member": "PEt₃", "note": "[Sc's share of the crystal] + 2 PEt₃ → ScF₃(PEt₃)₂. Its own record lists a doubt.", "r²SCAN+rVV10": 1.36, "HSE06-D3(BJ)": 1.28, "rev-vdW-DF2": 1.1, "RPBE": 0.93, "ωB97M-V": 1.49}, {"member": "PMe₃", "note": "[Sc's share of the crystal] + 2 PMe₃ → ScF₃(PMe₃)₂. Its own record lists a doubt.", "r²SCAN+rVV10": 1.53, "HSE06-D3(BJ)": 1.46, "rev-vdW-DF2": 1.25, "RPBE": 0.93, "ωB97M-V": 1.68}, {"member": "THF", "note": "[Sc's share of the crystal] + 2 THF → ScF₃(THF)₂. Its own record lists a doubt.", "r²SCAN+rVV10": 1.21, "HSE06-D3(BJ)": 1.35, "rev-vdW-DF2": 0.99, "RPBE": 1.0, "ωB97M-V": 1.26}, {"member": "py", "note": "[Sc's share of the crystal] + 2 pyridine → ScF₃(py)₂. Its own record lists a doubt.", "r²SCAN+rVV10": 1.04, "HSE06-D3(BJ)": 1.08, "rev-vdW-DF2": 0.77, "RPBE": 0.61, "ωB97M-V": 1.1}], "agreement": {"margin": 0.03, "all methods but RPBE": {"on_each_member's_sign": {"agree": 9, "disagree": 0}, "on_each_pair's_order": {"agree": 33, "disagree": 1, "too_close_to_tell": 2}}, "all methods": {"on_each_member's_sign": {"agree": 9, "disagree": 0}, "on_each_pair's_order": {"agree": 26, "disagree": 5, "too_close_to_tell": 5}}, "HSE06-D3(BJ) against r²SCAN+rVV10": {"on_each_member's_sign": {"agree": 9, "disagree": 0}, "on_each_pair's_order": {"agree": 34, "disagree": 1, "too_close_to_tell": 1}, "mean_difference": 0.0322, "mean_absolute_difference_as_percent_of_the_mean_size": 4.7, "mean_absolute_difference_in_changes_between_members_as_percent_of_their_mean_size": 14.7}, "rev-vdW-DF2 against r²SCAN+rVV10": {"on_each_member's_sign": {"agree": 9, "disagree": 0}, "on_each_pair's_order": {"agree": 35, "disagree": 0, "too_close_to_tell": 1}, "mean_difference": -0.279, "mean_absolute_difference_as_percent_of_the_mean_size": 20.0, "mean_absolute_difference_in_changes_between_members_as_percent_of_their_mean_size": 11.0}, "ωB97M-V against r²SCAN+rVV10": {"on_each_member's_sign": {"agree": 9, "disagree": 0}, "on_each_pair's_order": {"agree": 34, "disagree": 0, "too_close_to_tell": 2}, "mean_difference": 0.0911, "mean_absolute_difference_as_percent_of_the_mean_size": 6.5, "mean_absolute_difference_in_changes_between_members_as_percent_of_their_mean_size": 7.4}, "RPBE against r²SCAN+rVV10": {"on_each_member's_sign": {"agree": 9, "disagree": 0}, "on_each_pair's_order": {"agree": 27, "disagree": 5, "too_close_to_tell": 4}, "mean_difference": -0.51, "mean_absolute_difference_as_percent_of_the_mean_size": 36.6, "mean_absolute_difference_in_changes_between_members_as_percent_of_their_mean_size": 47.2}}}]}